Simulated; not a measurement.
{"series": "Thermal ALD on Ni₂Al₃(10-11) from NiCl2", "what_changes": "the co-reactant", "about": "These values are gathered from the members' own records, and the series may have further members that aren't given here. A pair of members is compared in the methods that have both. The methods disagree on it if two put it in opposite orders, each by more than any stated margin, and it's otherwise too close to tell if one is within that margin. Signs are counted likewise. A percentage is null where the mean size is within the margin. Agreement between methods doesn't show that they're right.", "quantities": [{"quantity": "the lowest temperature at which the film grows, limited or not, in K", "methods_and_checks": ["Our own mean-field simulations of thermal ALD on one face of the film, every 25 °C from 50 to 650 °C, with rate constants from plane-wave DFT: rev-vdW-DF2's structures and vibrations, and each functional's single points. Doses are 10 Pa of the precursor for 2 s and 100 Pa of each co-reactant for 10 s. optB88-vdW is close kin to rev-vdW-DF2, and RPBE has no dispersion, which can give a molecule a false barrier to landing. The model has only the film's own surface and buries free carbon only where a quantity says so, so it can miss the decomposition that ends a real window. It assumes that by-products never return, so that an uphill cycle can run, that a dose of Si or B limits itself, and that just one layer of a compound film can react in a cycle, and mixes freely. It also assumes that H and a co-reactant's own species don't crowd the precursor's, though in DFT's layers they do. Many windows rest on that, so a note gives rev-vdW-DF2's value with shared crowding where it differs. Each cycle has its own list of steps, whose choice can change a carbon-bearing precursor's growth hundreds of times, and decide whether there is any. A full layer can jam, since a step's products need their whole size in it, which can give a false lack of growth. Growth can be very sensitive to those sizes: making one residue 7% smaller cut one cycle's a hundredfold, and giving fragments that differ only in H their own sizes, in place of one, moved some onsets by over 200 K, in several functionals alike. Growth counts as the film's where it's near its composition, the precursor doesn't go on depositing with its residues, and no one foreign solid stays favoured, with over one atom a nm² of its foreign elements on the face, through all the doses (in unlimited growth, the precursor's) of the last cycle, or of most of the last ones where they swing. One usually is after some dose, so a real film may be impure. Growth doesn't count as self-limited where a longer dose of the precursor, or of a co-reactant with Al or Zn, was found to raise the deposit steeply, to several layers. All four functionals put every checked deposition from a halide, a carbonyl or RuO4 too far uphill, by about half of its enthalpy's mean size, so a lack of growth, or etching, may be false even where they agree. This model missed our pass mark against published processes (70% of each outcome right, and temperatures within 50 K, better than guessing their median and 75% in order). So did an earlier version, whose cases guided its changes. It ran at its own doses, on flat faces, and is fitted to no case, but wasn't built blind to any. Growth counted, self-limited or not, at any temperature that the paper tried, unless one foreign solid stayed favoured. The figures are rev-vdW-DF2's. Its new cases are too few for a pass. Of 6 processes that grew the metal, it grew it in 3, but all of those are just old cases with one more dose. In 6 that grew an oxide or a nitride, it grew no metal, but nothing else either. For 7 precursors, its temperatures of decomposition were a mean 219 K from the published ones (42% of the absolute temperature; +162 K with its sign), or 120 K (23%; +40 K) if their carbon can become graphite, against 85 K for guessing their median. Many of the published ones are only upper bounds, and one is disputed. On the old cases, which are no test of the changes, it grew the metal in 19 of the 24 that did (RPBE in 4, and rev-vdW-DF2 in 2 if every adsorbate crowds every other), and wrongly in 3 of the 11 that didn't. It was off by 78 K (16%; +58 K) in 18 lowest reported temperatures of growth, against 47 K for guessing, and by 267 K (50%; +255 K) in 8 of decomposition, or 126 K (24%; +37 K) with graphite, against 86 K. Temperatures outside 50 to 650 °C count as those ends, and without graphite 9 of the 15 precursors didn't decompose below 650 °C. Most of the processes that grew the metal burn the ligands of Ru, Rh or Ir, and none confirms the model's growth from a chloride, or of a silicide or an aluminide. The model also missed our pass mark on published processes for Co, Cu, Ni, Pt, W and four nitrides, with no silicide or aluminide among them. They were listed beforehand, but the model was then changed after runs on closely related cycles, and a few weren't calculated. In rev-vdW-DF2 it grew the metal in 13 of 15 that did (7 if every adsorbate crowds every other, and 4 in RPBE), though two of those were only a Cu precursor's own decomposition. The count stayed at 13 until more of nitrogen's steps were added, which made it 14, but that came after these results had been seen, so the gain is no test. It grew the metal in just 2 of 12 more that had been set aside as poorer tests. It grew a conducting nitride in 2 of 10 that did, and only from 450 °C. Of 28 that gave an oxide, another nitride or nothing, it wrongly grew the conductor in 11 (4 with that crowding), and nothing in 14. With O₂ or O₃ as the only co-reactant, all 12 processes of Co, Cu, Ni and W really gave oxides, but it gave the metal in 7. It was off by a mean 122 K (23% of the absolute temperature; +89 K with its sign) in 11 lowest reported temperatures of growth, most of all on the nitrides, against 79 K for guessing their median. In 11 temperatures of decomposition, many only bounds and none on Cu or Ni, it was off by 264 K (51%; +264 K), or 135 K (26%; +84 K) with graphite, against 66 K. Those figures count as 650 °C the 2 that didn't grow below that, and the 7 that didn't decompose (1 with graphite)."], "members": [{"member": "Al(C2H5)3", "note": "With shared crowding, none. At 175 °C rev-vdW-DF2 favours solid C after Al(C2H5)3, by 0.48 eV an atom. The model keeps such atoms on top, for another dose to remove, so a real film may be less pure, or that solid. For this halide the functionals may err downhill. rev-vdW-DF2's enthalpy of NiCl2(g) → Ni(s) + Cl2(g) at 25 °C is 0.29 eV, 63% under CCSD(T)'s 0.78 (which uses the metal's measured sublimation), and optB88-vdW's is near it. So their growth, above all by the precursor alone, may be false or begin too cold. Any metal from the precursor by itself grows at this compound face's rates, though it would soon cover the face, so such growth may be false. In rev-vdW-DF2 NiCl2's dose is over 10,000 times its vapour pressure at 50 to 275 °C, so it would probably just condense there. The model doesn't let it, so any growth there may be false. In rev-vdW-DF2 at 175 to 400 °C a dose converts or removes nearly all of the main solid in the one layer within reach, so with a deeper reach it might go on.", "rev-vdW-DF2": 423.0, "r²SCAN+rVV10": 473.0, "optB88-vdW": 448.0, "RPBE": 448.0}, {"member": "Al(CH3)2Cl and then H2", "note": "None up to 923 K in rev-vdW-DF2, r²SCAN+rVV10, optB88-vdW and RPBE. In rev-vdW-DF2 it may lie at a temperature above 673 K whose equations couldn't be integrated. The cycles already deposit from 573 K in rev-vdW-DF2 (solid C), 523 K in r²SCAN+rVV10 (solid C), 573 K in optB88-vdW (solid C) and 548 K in RPBE (solid C), and only the favouring of that solid keeps this from counting. How much of it would form wasn't calculated. For this halide the functionals may err downhill. rev-vdW-DF2's enthalpy of NiCl2(g) → Ni(s) + Cl2(g) at 25 °C is 0.29 eV, 63% under CCSD(T)'s 0.78 (which uses the metal's measured sublimation), and optB88-vdW's is near it. So their growth, above all by the precursor alone, may be false or begin too cold. Any metal from the precursor by itself grows at this compound face's rates, though it would soon cover the face, so such growth may be false. In rev-vdW-DF2 NiCl2's dose is over 10,000 times its vapour pressure at 50 to 275 °C, so it would probably just condense there. The model doesn't let it, so any growth there may be false. In rev-vdW-DF2 at 300 to 400 °C a dose converts or removes nearly all of the main solid in the one layer within reach, so with a deeper reach it might go on."}, {"member": "Al(CH3)3", "note": "None up to 923 K in rev-vdW-DF2, r²SCAN+rVV10, optB88-vdW and RPBE. With shared crowding, 848 K. The cycles already deposit from 548 K in rev-vdW-DF2 (solid C), 498 K in r²SCAN+rVV10 (solid C), 598 K in optB88-vdW (solid C) and 573 K in RPBE (solid C), and only the favouring of that solid keeps this from counting. How much of it would form wasn't calculated. For this halide the functionals may err downhill. rev-vdW-DF2's enthalpy of NiCl2(g) → Ni(s) + Cl2(g) at 25 °C is 0.29 eV, 63% under CCSD(T)'s 0.78 (which uses the metal's measured sublimation), and optB88-vdW's is near it. So their growth, above all by the precursor alone, may be false or begin too cold. Any metal from the precursor by itself grows at this compound face's rates, though it would soon cover the face, so such growth may be false. In rev-vdW-DF2 NiCl2's dose is over 10,000 times its vapour pressure at 50 to 275 °C, so it would probably just condense there. The model doesn't let it, so any growth there may be false. Growth counts as self-limited at 300 °C in rev-vdW-DF2, though it's unlimited at a lower temperature. Only thresholds tell the two apart, so it may still rise in step with the dose. In rev-vdW-DF2 at 300 to 400 °C a dose converts or removes nearly all of the main solid in the one layer within reach, so with a deeper reach it might go on. Near or below the simulated amounts of C*, DFT's layers rebuild the face or react, so their saturation is unsure, and a real face may go on reacting."}, {"member": "Al(CH3)3 and then H2", "note": "None up to 923 K in rev-vdW-DF2, r²SCAN+rVV10, optB88-vdW and RPBE. The cycles already deposit from 598 K in rev-vdW-DF2 (solid C), 498 K in r²SCAN+rVV10 (solid C), 598 K in optB88-vdW (solid C) and 573 K in RPBE (solid C), and only the favouring of that solid keeps this from counting. How much of it would form wasn't calculated. For this halide the functionals may err downhill. rev-vdW-DF2's enthalpy of NiCl2(g) → Ni(s) + Cl2(g) at 25 °C is 0.29 eV, 63% under CCSD(T)'s 0.78 (which uses the metal's measured sublimation), and optB88-vdW's is near it. So their growth, above all by the precursor alone, may be false or begin too cold. Any metal from the precursor by itself grows at this compound face's rates, though it would soon cover the face, so such growth may be false. In rev-vdW-DF2 NiCl2's dose is over 10,000 times its vapour pressure at 50 to 275 °C, so it would probably just condense there. The model doesn't let it, so any growth there may be false. In rev-vdW-DF2 at 275 to 400 °C a dose converts or removes nearly all of the main solid in the one layer within reach, so with a deeper reach it might go on."}, {"member": "Al(CH3CH(CH2)CH3)3", "note": "None up to 923 K in rev-vdW-DF2, r²SCAN+rVV10, optB88-vdW and RPBE. For this halide the functionals may err downhill. rev-vdW-DF2's enthalpy of NiCl2(g) → Ni(s) + Cl2(g) at 25 °C is 0.29 eV, 63% under CCSD(T)'s 0.78 (which uses the metal's measured sublimation), and optB88-vdW's is near it. So their growth, above all by the precursor alone, may be false or begin too cold. Any metal from the precursor by itself grows at this compound face's rates, though it would soon cover the face, so such growth may be false. AlCl leaves as fast as its vapour pressure in the model allows at 175 °C in optB88-vdW. That rate is an upper bound, and the pressure can be several powers of ten off, so any etching, onset or end of growth there is unsure. In rev-vdW-DF2 NiCl2's dose is over 10,000 times its vapour pressure at 50 to 275 °C, so it would probably just condense there. The model doesn't let it, so any growth there may be false. In rev-vdW-DF2 at 150 to 400 °C a dose converts or removes nearly all of the main solid in the one layer within reach, so with a deeper reach it might go on."}, {"member": "Al(N(CH3)2)3 and then H2", "note": "None up to 923 K in rev-vdW-DF2, r²SCAN+rVV10, optB88-vdW and RPBE. The cycles already deposit from 598 K in RPBE (solid C), and only the favouring of that solid keeps this from counting. How much of it would form wasn't calculated. For this halide the functionals may err downhill. rev-vdW-DF2's enthalpy of NiCl2(g) → Ni(s) + Cl2(g) at 25 °C is 0.29 eV, 63% under CCSD(T)'s 0.78 (which uses the metal's measured sublimation), and optB88-vdW's is near it. So their growth, above all by the precursor alone, may be false or begin too cold. Any metal from the precursor by itself grows at this compound face's rates, though it would soon cover the face, so such growth may be false. In rev-vdW-DF2 NiCl2's dose is over 10,000 times its vapour pressure at 50 to 275 °C, so it would probably just condense there. The model doesn't let it, so any growth there may be false. At 400 °C in RPBE the cycles don't settle, but swing, and their mean is given. Such swings need the model's uniform layer, and may not be real."}, {"member": "AlCl3 and then H2", "note": "None up to 923 K in rev-vdW-DF2, r²SCAN+rVV10, optB88-vdW and RPBE. For this halide the functionals may err downhill. rev-vdW-DF2's enthalpy of NiCl2(g) → Ni(s) + Cl2(g) at 25 °C is 0.29 eV, 63% under CCSD(T)'s 0.78 (which uses the metal's measured sublimation), and optB88-vdW's is near it. So their growth, above all by the precursor alone, may be false or begin too cold. Any metal from the precursor by itself grows at this compound face's rates, though it would soon cover the face, so such growth may be false. In rev-vdW-DF2 NiCl2's dose is over 10,000 times its vapour pressure at 50 to 275 °C, so it would probably just condense there. The model doesn't let it, so any growth there may be false."}, {"member": "AlH(CH3)2", "note": "None up to 923 K in optB88-vdW and RPBE. Perhaps lower in rev-vdW-DF2. With shared crowding, none. The cycles already deposit from 348 K in optB88-vdW (solid Al4C3), and only the favouring of that solid keeps this from counting. How much of it would form wasn't calculated. At 50 °C rev-vdW-DF2 favours solid AlCl3 after NiCl2, by 0.46 eV an atom. The model keeps such atoms on top, for another dose to remove, so a real film may be less pure, or that solid. For this halide the functionals may err downhill. rev-vdW-DF2's enthalpy of NiCl2(g) → Ni(s) + Cl2(g) at 25 °C is 0.29 eV, 63% under CCSD(T)'s 0.78 (which uses the metal's measured sublimation), and optB88-vdW's is near it. So their growth, above all by the precursor alone, may be false or begin too cold. Any metal from the precursor by itself grows at this compound face's rates, though it would soon cover the face, so such growth may be false. AlCl leaves as fast as its vapour pressure in the model allows at 175 °C in optB88-vdW. That rate is an upper bound, and the pressure can be several powers of ten off, so any etching, onset or end of growth there is unsure. In rev-vdW-DF2 NiCl2's dose is over 10,000 times its vapour pressure at 50 to 275 °C, so it would probably just condense there. The model doesn't let it, so any growth there may be false. In rev-vdW-DF2 at 75 to 400 °C a dose converts or removes nearly all of the main solid in the one layer within reach, so with a deeper reach it might go on.", "rev-vdW-DF2": 323.0, "r²SCAN+rVV10": 348.0}, {"member": "AlH3(N(CH3)3)", "note": "None up to 923 K in rev-vdW-DF2, r²SCAN+rVV10, optB88-vdW and RPBE. The cycles already deposit from 323 K in optB88-vdW (solid AlCl3), and only the favouring of that solid keeps this from counting. How much of it would form wasn't calculated. For this halide the functionals may err downhill. rev-vdW-DF2's enthalpy of NiCl2(g) → Ni(s) + Cl2(g) at 25 °C is 0.29 eV, 63% under CCSD(T)'s 0.78 (which uses the metal's measured sublimation), and optB88-vdW's is near it. So their growth, above all by the precursor alone, may be false or begin too cold. Any metal from the precursor by itself grows at this compound face's rates, though it would soon cover the face, so such growth may be false. No calculated solid limits how fast AlHCl2 can leave, so that volatility is assumed. AlCl or AlCl3 leaves as fast as its vapour pressure in the model allows at 75 and 175 °C in optB88-vdW. That rate is an upper bound, and the pressure can be several powers of ten off, so any etching, onset or end of growth there is unsure. In rev-vdW-DF2 NiCl2's dose is over 10,000 times its vapour pressure at 50 to 275 °C, so it would probably just condense there. The model doesn't let it, so any growth there may be false. In rev-vdW-DF2 at 75 to 400 °C a dose converts or removes nearly all of the main solid in the one layer within reach, so with a deeper reach it might go on. Near or below the simulated amounts of N*, DFT's layers rebuild the face or react, so their saturation is unsure, and a real face may go on reacting."}, {"member": "AlI3 and then H2", "note": "None up to 923 K in rev-vdW-DF2, r²SCAN+rVV10, optB88-vdW and RPBE. For this halide the functionals may err downhill. rev-vdW-DF2's enthalpy of NiCl2(g) → Ni(s) + Cl2(g) at 25 °C is 0.29 eV, 63% under CCSD(T)'s 0.78 (which uses the metal's measured sublimation), and optB88-vdW's is near it. So their growth, above all by the precursor alone, may be false or begin too cold. Any metal from the precursor by itself grows at this compound face's rates, though it would soon cover the face, so such growth may be false. In rev-vdW-DF2 NiCl2's dose is over 10,000 times its vapour pressure at 50 to 275 °C, so it would probably just condense there. The model doesn't let it, so any growth there may be false."}], "agreement": {"all methods but RPBE": {"on_each_member's_sign": {"agree": 2, "disagree": 0}, "on_each_pair's_order": {"agree": 1, "disagree": 0}}, "all methods": {"on_each_member's_sign": {"agree": 2, "disagree": 0}, "on_each_pair's_order": {"agree": 1, "disagree": 0}}, "r²SCAN+rVV10 against rev-vdW-DF2": {"on_each_member's_sign": {"agree": 2, "disagree": 0}, "on_each_pair's_order": {"agree": 1, "disagree": 0}, "mean_difference": 37.5, "mean_absolute_difference_as_percent_of_the_mean_size": 10.1}}}, {"quantity": "the width of the film's window of self-limited growth up to 400 °C, in K (25 for each temperature in it)", "methods_and_checks": ["Our own mean-field simulations of thermal ALD on one face of the film, every 25 °C from 50 to 650 °C, with rate constants from plane-wave DFT: rev-vdW-DF2's structures and vibrations, and each functional's single points. Doses are 10 Pa of the precursor for 2 s and 100 Pa of each co-reactant for 10 s. optB88-vdW is close kin to rev-vdW-DF2, and RPBE has no dispersion, which can give a molecule a false barrier to landing. The model has only the film's own surface and buries free carbon only where a quantity says so, so it can miss the decomposition that ends a real window. It assumes that by-products never return, so that an uphill cycle can run, that a dose of Si or B limits itself, and that just one layer of a compound film can react in a cycle, and mixes freely. It also assumes that H and a co-reactant's own species don't crowd the precursor's, though in DFT's layers they do. Many windows rest on that, so a note gives rev-vdW-DF2's value with shared crowding where it differs. Each cycle has its own list of steps, whose choice can change a carbon-bearing precursor's growth hundreds of times, and decide whether there is any. A full layer can jam, since a step's products need their whole size in it, which can give a false lack of growth. Growth can be very sensitive to those sizes: making one residue 7% smaller cut one cycle's a hundredfold, and giving fragments that differ only in H their own sizes, in place of one, moved some onsets by over 200 K, in several functionals alike. Growth counts as the film's where it's near its composition, the precursor doesn't go on depositing with its residues, and no one foreign solid stays favoured, with over one atom a nm² of its foreign elements on the face, through all the doses (in unlimited growth, the precursor's) of the last cycle, or of most of the last ones where they swing. One usually is after some dose, so a real film may be impure. Growth doesn't count as self-limited where a longer dose of the precursor, or of a co-reactant with Al or Zn, was found to raise the deposit steeply, to several layers. All four functionals put every checked deposition from a halide, a carbonyl or RuO4 too far uphill, by about half of its enthalpy's mean size, so a lack of growth, or etching, may be false even where they agree. This model missed our pass mark against published processes (70% of each outcome right, and temperatures within 50 K, better than guessing their median and 75% in order). So did an earlier version, whose cases guided its changes. It ran at its own doses, on flat faces, and is fitted to no case, but wasn't built blind to any. Growth counted, self-limited or not, at any temperature that the paper tried, unless one foreign solid stayed favoured. The figures are rev-vdW-DF2's. Its new cases are too few for a pass. Of 6 processes that grew the metal, it grew it in 3, but all of those are just old cases with one more dose. In 6 that grew an oxide or a nitride, it grew no metal, but nothing else either. For 7 precursors, its temperatures of decomposition were a mean 219 K from the published ones (42% of the absolute temperature; +162 K with its sign), or 120 K (23%; +40 K) if their carbon can become graphite, against 85 K for guessing their median. Many of the published ones are only upper bounds, and one is disputed. On the old cases, which are no test of the changes, it grew the metal in 19 of the 24 that did (RPBE in 4, and rev-vdW-DF2 in 2 if every adsorbate crowds every other), and wrongly in 3 of the 11 that didn't. It was off by 78 K (16%; +58 K) in 18 lowest reported temperatures of growth, against 47 K for guessing, and by 267 K (50%; +255 K) in 8 of decomposition, or 126 K (24%; +37 K) with graphite, against 86 K. Temperatures outside 50 to 650 °C count as those ends, and without graphite 9 of the 15 precursors didn't decompose below 650 °C. Most of the processes that grew the metal burn the ligands of Ru, Rh or Ir, and none confirms the model's growth from a chloride, or of a silicide or an aluminide. The model also missed our pass mark on published processes for Co, Cu, Ni, Pt, W and four nitrides, with no silicide or aluminide among them. They were listed beforehand, but the model was then changed after runs on closely related cycles, and a few weren't calculated. In rev-vdW-DF2 it grew the metal in 13 of 15 that did (7 if every adsorbate crowds every other, and 4 in RPBE), though two of those were only a Cu precursor's own decomposition. The count stayed at 13 until more of nitrogen's steps were added, which made it 14, but that came after these results had been seen, so the gain is no test. It grew the metal in just 2 of 12 more that had been set aside as poorer tests. It grew a conducting nitride in 2 of 10 that did, and only from 450 °C. Of 28 that gave an oxide, another nitride or nothing, it wrongly grew the conductor in 11 (4 with that crowding), and nothing in 14. With O₂ or O₃ as the only co-reactant, all 12 processes of Co, Cu, Ni and W really gave oxides, but it gave the metal in 7. It was off by a mean 122 K (23% of the absolute temperature; +89 K with its sign) in 11 lowest reported temperatures of growth, most of all on the nitrides, against 79 K for guessing their median. In 11 temperatures of decomposition, many only bounds and none on Cu or Ni, it was off by 264 K (51%; +264 K), or 135 K (26%; +84 K) with graphite, against 66 K. Those figures count as 650 °C the 2 that didn't grow below that, and the 7 that didn't decompose (1 with graphite)."], "members": [{"member": "Al(C2H5)3", "note": "For this halide the functionals may err downhill. rev-vdW-DF2's enthalpy of NiCl2(g) → Ni(s) + Cl2(g) at 25 °C is 0.29 eV, 63% under CCSD(T)'s 0.78 (which uses the metal's measured sublimation), and optB88-vdW's is near it. So their growth, above all by the precursor alone, may be false or begin too cold. Any metal from the precursor by itself grows at this compound face's rates, though it would soon cover the face, so such growth may be false. In rev-vdW-DF2 NiCl2's dose is over 10,000 times its vapour pressure at 50 to 275 °C, so it would probably just condense there. The model doesn't let it, so any growth there may be false. In rev-vdW-DF2 at 175 to 400 °C a dose converts or removes nearly all of the main solid in the one layer within reach, so with a deeper reach it might go on.", "rev-vdW-DF2": 0.0, "r²SCAN+rVV10": 0.0, "optB88-vdW": 0.0, "RPBE": 0.0}, {"member": "Al(CH3)2Cl and then H2", "note": "For this halide the functionals may err downhill. rev-vdW-DF2's enthalpy of NiCl2(g) → Ni(s) + Cl2(g) at 25 °C is 0.29 eV, 63% under CCSD(T)'s 0.78 (which uses the metal's measured sublimation), and optB88-vdW's is near it. So their growth, above all by the precursor alone, may be false or begin too cold. Any metal from the precursor by itself grows at this compound face's rates, though it would soon cover the face, so such growth may be false. In rev-vdW-DF2 NiCl2's dose is over 10,000 times its vapour pressure at 50 to 275 °C, so it would probably just condense there. The model doesn't let it, so any growth there may be false. In rev-vdW-DF2 at 300 to 400 °C a dose converts or removes nearly all of the main solid in the one layer within reach, so with a deeper reach it might go on.", "rev-vdW-DF2": 0.0, "r²SCAN+rVV10": 0.0, "optB88-vdW": 0.0, "RPBE": 0.0}, {"member": "Al(CH3)3", "note": "For this halide the functionals may err downhill. rev-vdW-DF2's enthalpy of NiCl2(g) → Ni(s) + Cl2(g) at 25 °C is 0.29 eV, 63% under CCSD(T)'s 0.78 (which uses the metal's measured sublimation), and optB88-vdW's is near it. So their growth, above all by the precursor alone, may be false or begin too cold. Any metal from the precursor by itself grows at this compound face's rates, though it would soon cover the face, so such growth may be false. In rev-vdW-DF2 NiCl2's dose is over 10,000 times its vapour pressure at 50 to 275 °C, so it would probably just condense there. The model doesn't let it, so any growth there may be false. Growth counts as self-limited at 300 °C in rev-vdW-DF2, though it's unlimited at a lower temperature. Only thresholds tell the two apart, so it may still rise in step with the dose. In rev-vdW-DF2 at 300 to 400 °C a dose converts or removes nearly all of the main solid in the one layer within reach, so with a deeper reach it might go on. Near or below the simulated amounts of C*, DFT's layers rebuild the face or react, so their saturation is unsure, and a real face may go on reacting.", "rev-vdW-DF2": 0.0, "r²SCAN+rVV10": 0.0, "optB88-vdW": 0.0, "RPBE": 0.0}, {"member": "Al(CH3)3 and then H2", "note": "For this halide the functionals may err downhill. rev-vdW-DF2's enthalpy of NiCl2(g) → Ni(s) + Cl2(g) at 25 °C is 0.29 eV, 63% under CCSD(T)'s 0.78 (which uses the metal's measured sublimation), and optB88-vdW's is near it. So their growth, above all by the precursor alone, may be false or begin too cold. Any metal from the precursor by itself grows at this compound face's rates, though it would soon cover the face, so such growth may be false. In rev-vdW-DF2 NiCl2's dose is over 10,000 times its vapour pressure at 50 to 275 °C, so it would probably just condense there. The model doesn't let it, so any growth there may be false. In rev-vdW-DF2 at 275 to 400 °C a dose converts or removes nearly all of the main solid in the one layer within reach, so with a deeper reach it might go on.", "rev-vdW-DF2": 0.0, "r²SCAN+rVV10": 0.0, "optB88-vdW": 0.0, "RPBE": 0.0}, {"member": "Al(CH3CH(CH2)CH3)3", "note": "For this halide the functionals may err downhill. rev-vdW-DF2's enthalpy of NiCl2(g) → Ni(s) + Cl2(g) at 25 °C is 0.29 eV, 63% under CCSD(T)'s 0.78 (which uses the metal's measured sublimation), and optB88-vdW's is near it. So their growth, above all by the precursor alone, may be false or begin too cold. Any metal from the precursor by itself grows at this compound face's rates, though it would soon cover the face, so such growth may be false. AlCl leaves as fast as its vapour pressure in the model allows at 175 °C in optB88-vdW. That rate is an upper bound, and the pressure can be several powers of ten off, so any etching, onset or end of growth there is unsure. In rev-vdW-DF2 NiCl2's dose is over 10,000 times its vapour pressure at 50 to 275 °C, so it would probably just condense there. The model doesn't let it, so any growth there may be false. In rev-vdW-DF2 at 150 to 400 °C a dose converts or removes nearly all of the main solid in the one layer within reach, so with a deeper reach it might go on.", "rev-vdW-DF2": 0.0, "r²SCAN+rVV10": 0.0, "optB88-vdW": 0.0, "RPBE": 0.0}, {"member": "Al(N(CH3)2)3 and then H2", "note": "For this halide the functionals may err downhill. rev-vdW-DF2's enthalpy of NiCl2(g) → Ni(s) + Cl2(g) at 25 °C is 0.29 eV, 63% under CCSD(T)'s 0.78 (which uses the metal's measured sublimation), and optB88-vdW's is near it. So their growth, above all by the precursor alone, may be false or begin too cold. Any metal from the precursor by itself grows at this compound face's rates, though it would soon cover the face, so such growth may be false. In rev-vdW-DF2 NiCl2's dose is over 10,000 times its vapour pressure at 50 to 275 °C, so it would probably just condense there. The model doesn't let it, so any growth there may be false. At 400 °C in RPBE the cycles don't settle, but swing, and their mean is given. Such swings need the model's uniform layer, and may not be real.", "rev-vdW-DF2": 0.0, "r²SCAN+rVV10": 0.0, "optB88-vdW": 0.0, "RPBE": 0.0}, {"member": "AlCl3 and then H2", "note": "For this halide the functionals may err downhill. rev-vdW-DF2's enthalpy of NiCl2(g) → Ni(s) + Cl2(g) at 25 °C is 0.29 eV, 63% under CCSD(T)'s 0.78 (which uses the metal's measured sublimation), and optB88-vdW's is near it. So their growth, above all by the precursor alone, may be false or begin too cold. Any metal from the precursor by itself grows at this compound face's rates, though it would soon cover the face, so such growth may be false. In rev-vdW-DF2 NiCl2's dose is over 10,000 times its vapour pressure at 50 to 275 °C, so it would probably just condense there. The model doesn't let it, so any growth there may be false.", "rev-vdW-DF2": 0.0, "r²SCAN+rVV10": 0.0, "optB88-vdW": 0.0, "RPBE": 0.0}, {"member": "AlH(CH3)2", "note": "For this halide the functionals may err downhill. rev-vdW-DF2's enthalpy of NiCl2(g) → Ni(s) + Cl2(g) at 25 °C is 0.29 eV, 63% under CCSD(T)'s 0.78 (which uses the metal's measured sublimation), and optB88-vdW's is near it. So their growth, above all by the precursor alone, may be false or begin too cold. Any metal from the precursor by itself grows at this compound face's rates, though it would soon cover the face, so such growth may be false. AlCl leaves as fast as its vapour pressure in the model allows at 175 °C in optB88-vdW. That rate is an upper bound, and the pressure can be several powers of ten off, so any etching, onset or end of growth there is unsure. In rev-vdW-DF2 NiCl2's dose is over 10,000 times its vapour pressure at 50 to 275 °C, so it would probably just condense there. The model doesn't let it, so any growth there may be false. In rev-vdW-DF2 at 75 to 400 °C a dose converts or removes nearly all of the main solid in the one layer within reach, so with a deeper reach it might go on.", "rev-vdW-DF2": 0.0, "optB88-vdW": 0.0, "RPBE": 0.0}, {"member": "AlH3(N(CH3)3)", "note": "For this halide the functionals may err downhill. rev-vdW-DF2's enthalpy of NiCl2(g) → Ni(s) + Cl2(g) at 25 °C is 0.29 eV, 63% under CCSD(T)'s 0.78 (which uses the metal's measured sublimation), and optB88-vdW's is near it. So their growth, above all by the precursor alone, may be false or begin too cold. Any metal from the precursor by itself grows at this compound face's rates, though it would soon cover the face, so such growth may be false. No calculated solid limits how fast AlHCl2 can leave, so that volatility is assumed. AlCl or AlCl3 leaves as fast as its vapour pressure in the model allows at 75 and 175 °C in optB88-vdW. That rate is an upper bound, and the pressure can be several powers of ten off, so any etching, onset or end of growth there is unsure. In rev-vdW-DF2 NiCl2's dose is over 10,000 times its vapour pressure at 50 to 275 °C, so it would probably just condense there. The model doesn't let it, so any growth there may be false. In rev-vdW-DF2 at 75 to 400 °C a dose converts or removes nearly all of the main solid in the one layer within reach, so with a deeper reach it might go on. Near or below the simulated amounts of N*, DFT's layers rebuild the face or react, so their saturation is unsure, and a real face may go on reacting.", "rev-vdW-DF2": 0.0, "r²SCAN+rVV10": 0.0, "optB88-vdW": 0.0, "RPBE": 0.0}, {"member": "AlI3 and then H2", "note": "For this halide the functionals may err downhill. rev-vdW-DF2's enthalpy of NiCl2(g) → Ni(s) + Cl2(g) at 25 °C is 0.29 eV, 63% under CCSD(T)'s 0.78 (which uses the metal's measured sublimation), and optB88-vdW's is near it. So their growth, above all by the precursor alone, may be false or begin too cold. Any metal from the precursor by itself grows at this compound face's rates, though it would soon cover the face, so such growth may be false. In rev-vdW-DF2 NiCl2's dose is over 10,000 times its vapour pressure at 50 to 275 °C, so it would probably just condense there. The model doesn't let it, so any growth there may be false.", "rev-vdW-DF2": 0.0, "r²SCAN+rVV10": 0.0, "optB88-vdW": 0.0, "RPBE": 0.0}]}]}